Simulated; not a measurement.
{"property": "segregation of a dopant, solute or vacancy to a planar fault", "host": "BN", "host_structure": "zinc-blende", "fault": "intrinsic stacking fault on (1 1 1)", "guest": "Sc on a site of B, neutral", "series": ["Guests on sites of B at the intrinsic stacking fault on (1 1 1) in zinc-blende BN"], "definition": "A segregation energy is that of the cell with the guest at a site, less that with it at the reference, 10.7 Å from the fault's middle. A negative one means that the fault binds the guest. The record is for this charge alone, which needn't be the stable one.", "method": "r²SCAN, with plane waves and PAW, in a fixed periodic cell of 264 sites, in which the faults lie 23 Å apart and the guest 8.8 Å from its images. The learned potential PET-MAD, which knows no charge, relaxed 24 starts, with the guest or its neighbours pushed off each site. r²SCAN relaxed every atom, from each ideal site, shaken and without symmetry. The plane waves faded out smoothly about a cutoff of 510 eV, with Gaussian smearing of 0.01 eV, and energies are taken to zero width. The k-mesh was 3×3×1, shifted off Γ. The DFT code's search for lower electronic states ran on each final structure, and included magnetic ones. HSE06 and PBEsol repeated the main sites as single points on r²SCAN's structures, at 480 and 480 eV. The structures were scaled by 0.999 for PBEsol, which brings the pure host to that functional's own volume. There is no spin–orbit coupling, and no vibration or temperature. Neighbours are listed out to 1.91 Å, or to 1.22 times the nearest one's distance if that is more.", "known_errors": "No segregation energy has been checked against a measurement. Wider or longer cells moved ten guests' energies by 0.003 eV (3%) on average, and at most by 0.019. A search with about three times the starts, and harder shakes, changed one of 32 cases drawn at random by over 0.01 eV: an interstitial H, by 0.08. None of those guests had a lone pair.", "segregation_energy_on_the_site_nearest_the_fault's_middle_eV": {"r2SCAN": -0.721, "HSE06": -0.714, "PBEsol": -0.666}, "agreement": "The methods agree on the sign. They span 0.055, or 8% of their mean size.", "sites": [{"height_ang": 0.26, "segregation_energy_eV": {"r2SCAN": -0.721, "HSE06": -0.714, "PBEsol": -0.666}, "r2SCAN": {"without_the_guest": {"stacking": "hexagonal", "neighbours_ang": "3 N at 1.566, 1 N at 1.574", "bader_charge_e": 2.26}, "neighbours_ang": "3 N at 1.893, 1 N at 1.915", "move_off_the_site_ang": 0.06, "bader_charge_e": 1.8, "gap_on_a_mesh_that_misses_the_band_edges_eV": 5.26}}, {"height_ang": -1.84, "segregation_energy_eV": {"r2SCAN": -0.099, "HSE06": -0.099, "PBEsol": -0.081}, "r2SCAN": {"without_the_guest": {"stacking": "hexagonal", "neighbours_ang": "3 N at 1.564, 1 N at 1.575", "bader_charge_e": 2.26}, "neighbours_ang": "1 N at 1.874, 3 N at 1.887", "move_off_the_site_ang": 0.04, "bader_charge_e": 1.78, "gap_on_a_mesh_that_misses_the_band_edges_eV": 5.24}}, {"height_ang": 2.36, "segregation_energy_eV": {"r2SCAN": -0.597}, "r2SCAN": {"without_the_guest": {"stacking": "cubic", "neighbours_ang": "4 N at 1.564", "bader_charge_e": 2.27}, "neighbours_ang": "3 N at 1.889, 1 N at 1.919", "move_off_the_site_ang": 0.08, "bader_charge_e": 1.8, "gap_on_a_mesh_that_misses_the_band_edges_eV": 5.26}}, {"height_ang": -3.93, "segregation_energy_eV": {"r2SCAN": 0.049}, "r2SCAN": {"without_the_guest": {"stacking": "cubic", "neighbours_ang": "4 N at 1.563", "bader_charge_e": 2.26}, "neighbours_ang": "4 N at 1.881", "move_off_the_site_ang": 0.01, "bader_charge_e": 1.77, "gap_on_a_mesh_that_misses_the_band_edges_eV": 5.17}}, {"height_ang": -10.18, "segregation_energy_eV": {"r2SCAN": 0.0}, "r2SCAN": {"without_the_guest": {"stacking": "cubic", "neighbours_ang": "4 N at 1.563", "bader_charge_e": 2.26}, "neighbours_ang": "1 N at 1.879, 3 N at 1.884", "move_off_the_site_ang": 0.03, "bader_charge_e": 1.77, "gap_on_a_mesh_that_misses_the_band_edges_eV": 5.16}}, {"height_ang": 10.7, "role": "the reference", "stands_at_eV": 0.0, "r2SCAN": {"without_the_guest": {"stacking": "cubic", "neighbours_ang": "4 N at 1.563", "bader_charge_e": 2.26}, "neighbours_ang": "1 N at 1.879, 3 N at 1.884", "move_off_the_site_ang": 0.03, "bader_charge_e": 1.77, "gap_on_a_mesh_that_misses_the_band_edges_eV": 5.17}}], "change_in_the_fault's_energy_for_each_percent_of_those_sites_mJ_per_m2": {"about": "It's an estimate for dilute guests spread at random, with no segregation. One part sums the energies on the 4 atomic planes of B nearest the fault, and is uncertain by about 0.6, from the reference alone. The other is from the fault's own stress, as each per cent changes the lattice by +0.386%, taken as alike along all axes.", "r2SCAN": -28.3, "its_parts": {"from_the_sites": -38.9, "from_the_lattice": 10.6}}, "relaxation_volume_at_the_reference_from_the_cell's_pressure_r2SCAN_ang3": 13.6, "clean_fault_r2SCAN": {"energy_mJ_per_m2": 208, "expansion_along_the_normal_ang": 0.037, "volume_for_each_site_ang3": 5.89}, "perfect_crystal_r2SCAN": {"space_group": "F-43m (216)", "unstrained_cell_to_which_the_indices_refer": {"a_ang": 3.61, "b_ang": 3.61, "c_ang": 3.61, "alpha": 90.0, "beta": 90.0, "gamma": 90.0}, "bulk_modulus_at_fixed_shape_and_sites_GPa": 391, "unstrained_gap_eV": 5.0}, "structures_r2SCAN": {"about": "The atoms are those nearest the guest, in Å from it, with z along the fault's normal.", "cell_ang": [[7.657, -4.421, 0.0], [0.0, 8.842, 0.0], [0.0, 0.0, 22.962]], "at_a_height_of_0.26_ang": ["Sc 0.000 0.000 0.000", "N -1.560 -0.900 -0.584", "N 0.000 1.801 -0.583", "N 1.560 -0.900 -0.583", "N 0.000 0.000 1.915", "N 0.000 0.000 -2.513", "B -1.354 -0.781 -2.074", "B 0.000 1.564 -2.074", "B 1.354 -0.781 -2.074", "B 1.280 2.290 0.042", "B 2.623 -0.037 0.042", "B -1.343 -2.252 0.042", "B 1.343 -2.252 0.042", "B -2.622 -0.037 0.042", "B -1.279 2.290 0.042", "B -1.286 -0.742 2.230", "B 0.000 1.485 2.230", "B 1.286 -0.742 2.230"], "at_the_reference": ["Sc 0.000 0.000 0.000", "N 0.000 0.000 1.879", "N 1.526 0.881 -0.667", "N 0.000 -1.762 -0.667", "N -1.526 0.881 -0.667", "B -1.287 -0.743 2.146", "B 1.287 -0.743 2.146", "B 0.000 1.486 2.146", "B 1.334 2.248 -0.053", "B 2.613 0.031 -0.053", "B -1.280 -2.279 -0.053", "B 1.279 -2.279 -0.053", "B -2.614 0.031 -0.053", "B -1.334 2.248 -0.053", "B 1.331 0.768 -2.162", "B 0.000 -1.537 -2.162", "B -1.331 0.768 -2.162"]}, "run_times": ["r²SCAN relaxation of the perfect crystal, in the DFT code (2 atoms): 6 s on 8 vCPUs (AMD EPYC).", "r²SCAN relaxation of a fault, with single points of it and of the perfect crystal, in the DFT code (22 atoms): 34 s on 16 vCPUs (AMD EPYC).", "a search of a guest's sites and forms on the learned potential PET-MAD (264 atoms): 379 s on 16 vCPUs (AMD EPYC).", "r²SCAN runs of the wide cell without a guest, in the DFT code, 2 runs (264 atoms): 21 to 66 s each on 16 vCPUs (AMD EPYC, Intel Xeon).", "r²SCAN relaxation and single point of a guest at one site, in the DFT code, 6 runs (264 atoms): 475 to 1,304 s each on 16 vCPUs (AMD EPYC, Intel Xeon).", "HSE06 single points on r²SCAN's structures, in the DFT code (264 atoms): 61 s on one H100.", "PBEsol search for the perfect crystal's volume, in the DFT code (2 atoms): 4 s on 8 vCPUs (AMD EPYC).", "PBEsol single points on r²SCAN's structures, in the DFT code, 3 runs (264 atoms): 105 to 174 s each on 16 vCPUs (AMD EPYC, Intel Xeon)."]}